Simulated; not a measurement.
{"material": "I4/mmm KAgO(110) on Pnma BaH₂(001)", "family": "junctions of semiconductors and insulators", "design": {"substrate": "BaH2", "film": "KAgO", "fit": 1}, "method": "One abrupt interface between two stoichiometric slabs in vacuum, at 0 K, with the film strained to the substrate. Indices are on the axes of each space group's standard setting. Each crystal was relaxed beforehand in r²SCAN+rVV10 in VASP. The learned potential PET-MAD ranked its faces and endings, and with D3 chose the arrangement, and but for magnetic metals and some other magnets set the film's thinning and inner displacements and each slab's far face, which DFT holds as they are. r²SCAN+rVV10 in our DFT code (PAW, 480 eV, dipole correction) relaxed up to 6 Å on each side of the interface, and the same atoms of each slab alone, for up to three pairs of endings. The values are those of the pair with the highest work of separation less the cost of its two cuts, which is the potential's less what the bare slabs gain in DFT. Band edges are those of the unstrained bulk crystals in HSE06, plus any spin–orbit shift from r²SCAN in VASP, lined up by the atoms' potentials in each slab's middle, and followed to the interface along any field there.", "check_against_measurements": {"summary": "The valence offsets were compared with published measurements on 103 pairs, whatever face was measured, and the conduction offsets on 40, many of them derived from measured gaps. They were 0.91 and 0.93 eV off (root mean square). Half of the valence offsets were within 0.38 eV, but 19 missed by over 1 eV, and the worst by 3.9 eV. Sorted afterwards, those with a face that is said to be made neutral by a partly filled plane, or with a warning of a field, did no better than predicting no change, and those with a gap of over 6 eV were about 1.2 eV off. The work and the dipole are unchecked. About a fifth of the library was added after this comparison: most of its magnets, ordered alloys and semimetals, every crystal of over 24 atoms, and those with Pr, Nd or a noble gas.", "properties": {"valence offset": {"bar": "missed, with a mean error in a change of 0.92 eV, against a bar of 0.35 and 1.76 for predicting no change", "least_change_taken_as_resolved": "0.95 eV"}, "conduction offset": {"bar": "missed, with a mean error in a change of 0.70 eV, against a bar of 0.35 and 1.42 for predicting no change", "least_change_taken_as_resolved": "0.95 eV"}}}, "known_limit": "Our DFT code often warns that a k-mesh, which is shifted off Γ, lacks the crystal's symmetry. For 107 bulk crystals with that warning, the HSE06 gaps were within 0.1 eV of VASP's. Its effect on the slabs is untested.", "warnings": ["Nothing tests how far the two crystals would react in time, or whether this interface could be grown. Other faces, endings or oxygen contents can give very different values."], "substrate": {"formula": "BaH2", "space_group": "Pnma", "lattice_lengths_A": [6.746, 4.127, 7.827], "face": "(001)", "cells_in_the_ending": 1, "outer_planes_before_relaxing": "H, Ba at 0.5 Å, H at 0.9 Å, H at 2.0 Å", "on_the_relaxed_bare_face": "each element's outermost atom lies at a depth of 0.0 Å for H and 0.3 Å for Ba", "hse06_gap_eV": 3.88, "r2scan_rvv10_gap_without_spin_orbit_coupling_eV": 3.29, "spin_orbit_coupling_included": true, "bare_ionisation_energy_eV": 4.52, "bare_electron_affinity_eV": 0.64}, "film": {"formula": "KAgO", "space_group": "I4/mmm", "lattice_lengths_A": [9.773, 9.773, 5.406], "face": "(110)", "cells_in_the_ending": 1, "outer_planes_before_relaxing": "K₂AgO₂, Ag₂ at 2.2 Å", "on_the_relaxed_bare_face": "each element's outermost atom lies at a depth of 0.0 Å for K, 0.2 Å for Ag and 0.2 Å for O", "note": "The lattice lengths are the unstrained crystal's, and the bare levels the strained film's.", "hse06_gap_eV": 2.96, "r2scan_rvv10_gap_without_spin_orbit_coupling_eV": 1.88, "spin_orbit_coupling_included": true, "bare_ionisation_energy_eV": 4.22, "bare_electron_affinity_eV": 1.26}, "fit": "3 cells of KAgO(110) on 4 of BaH₂(001), with [1-1-3] along [1-20], in 111.4 Å² and 228 atoms; the film is strained by +1.8% and −2.4% in the plane and +0.5% along its normal", "values": {"valence_offset_eV": -0.35, "conduction_offset_eV": -1.27, "work_of_separation_J_per_m2": 0.53, "shortest_distance_across_A": 1.82, "interface_dipole_eV": -0.65, "alignment": "staggered (type II), with the lower conduction edge in KAgO and the higher valence edge in BaH₂"}, "standard_errors": {}, "definitions": {"valence_offset_eV": "The film's valence edge less the substrate's.", "conduction_offset_eV": "The film's conduction edge less the substrate's.", "work_of_separation_J_per_m2": "The energy to part the interface into two relaxed slabs, with the film still strained.", "shortest_distance_across_A": "The shortest distance between an atom of the substrate and one of the film.", "interface_dipole_eV": "How far joining raises the film's levels against the substrate's, from where a common vacuum level puts them."}, "search": ["the learned potential PET-MAD, with D3's dispersion, relaxed 32 placings, and has a work of separation of 0.57 J/m² for this one", "BaH₂ ends, before relaxing and in one cell of its face, in H, Ba at 0.5 Å, H at 0.9 Å, H at 2.0 Å", "KAgO ends, before relaxing and in one cell of its face, in K₂AgO₂, Ag₂ at 2.2 Å"], "other_endings": [], "bonding": "shortest distance across 1.82 Å (Ag–H, the film's atom first); contacts within 1.17 times their covalent radii and 0.7 Å of both atoms' shortest: Ag–H 1.8 per nm² at 1.82 Å, K–H 2.7 per nm² at 2.51–2.58 Å, O–Ba 5.4 per nm² at 2.63–3.17 Å, K–Ba 1.8 per nm² at 3.19–3.20 Å", "structure": {"cell_A": [[8.255, 6.746, 0.0], [-8.255, 6.746, 0.0], [0.0, 0.0, 51.2]], "symbols": "H Ba H H Ba H H Ba H H Ba H H Ba H H Ba H H Ba H H Ba H H Ba H H Ba H H Ba H H Ba H H Ba H H Ba H H Ba H H Ba H H Ba H H Ba H H Ba H H Ba H H Ba H H Ba H H Ba H H Ba H H Ba H H Ba H H Ba H H Ba H H Ba H H Ba H H Ba H H Ba H H Ba H H Ba H H Ba H H Ba H H Ba H H Ba H H Ba H H Ba H K K Ag O O Ag Ag O O Ag K K K K Ag O O Ag Ag O O Ag K K K K Ag O O Ag Ag O O Ag K K K K Ag O O Ag Ag O O Ag K K K K Ag O O Ag Ag O O Ag K K K K Ag O O Ag Ag O O Ag K K K K Ag O O Ag Ag O O Ag K K K K Ag O O Ag Ag O O Ag K K K K Ag O O Ag Ag O O Ag K K", "substrate_atoms": 120, "positions_from_the_learned_potential_A": [[-3.08, 6.55, 6.6], [-1.03, 11.82, 6.82], [-1.03, 9.26, 7.02], [5.16, 4.31, 8.18], [-3.09, 8.48, 8.48], [7.22, 6.5, 9.08], [-1.03, 9.92, 10.12], [5.16, 5.12, 10.65], [-3.1, 7.72, 10.99], [-1.03, 12.51, 12.07], [-1.03, 8.37, 12.41], [-3.1, 10.32, 12.95], [-3.1, 6.95, 14.01], [-1.03, 11.74, 14.54], [-1.03, 9.14, 14.88], [5.16, 4.36, 15.98], [-3.1, 8.5, 16.33], [7.22, 6.55, 16.86], [-1.03, 9.92, 17.92], [5.16, 5.13, 18.45], [-3.1, 7.73, 18.8], [-1.03, 12.57, 19.77], [-1.03, 8.26, 20.34], [-3.14, 10.26, 20.88], [-3.15, 6.85, 21.53], [-1.02, 11.88, 22.23], [-1.02, 9.51, 22.61], [5.12, 4.65, 23.92], [-3.14, 8.72, 23.74], [7.23, 6.69, 24.12], [-7.21, 6.55, 6.6], [3.1, 5.08, 6.82], [-5.16, 9.26, 7.02], [1.03, 4.31, 8.18], [1.03, 1.73, 8.48], [3.09, 6.5, 9.08], [3.09, 3.17, 10.12], [1.03, 5.12, 10.65], [1.03, 0.97, 10.99], [3.1, 5.76, 12.07], [-5.16, 8.37, 12.41], [1.03, 3.57, 12.95], [-7.22, 6.95, 14.01], [3.1, 4.99, 14.54], [-5.16, 9.14, 14.88], [1.03, 4.36, 15.98], [1.03, 1.75, 16.33], [3.1, 6.55, 16.86], [3.1, 3.17, 17.92], [1.03, 5.13, 18.45], [1.03, 0.98, 18.8], [3.1, 5.74, 19.8], [-5.19, 8.33, 20.22], [0.99, 3.61, 20.71], [-7.2, 6.87, 21.64], [2.97, 5.0, 22.29], [2.92, 2.48, 22.6], [1.12, 4.23, 24.3], [1.03, 1.38, 24.18], [2.86, 6.89, 23.91], [1.05, 6.55, 6.6], [-5.15, 5.08, 6.82], [3.1, 9.26, 7.02], [1.03, 11.06, 8.18], [1.03, 8.48, 8.48], [-5.16, 6.5, 9.08], [3.09, 9.92, 10.12], [1.03, 11.87, 10.65], [1.03, 7.72, 10.99], [-5.16, 5.76, 12.07], [3.1, 8.37, 12.41], [1.03, 10.32, 12.95], [1.03, 6.95, 14.01], [-5.16, 4.99, 14.54], [3.1, 9.14, 14.88], [1.03, 11.1, 15.98], [1.03, 8.5, 16.33], [-5.16, 6.55, 16.86], [3.1, 9.92, 17.92], [1.03, 11.87, 18.45], [1.03, 7.73, 18.8], [-5.17, 5.74, 19.81], [3.12, 8.33, 20.22], [1.07, 10.28, 20.85], [1.07, 6.86, 21.55], [-5.03, 5.0, 22.3], [3.24, 9.22, 22.61], [1.07, 11.35, 23.94], [1.07, 8.66, 23.78], [-4.91, 6.91, 23.9], [5.17, 6.55, 6.6], [-1.03, 5.08, 6.82], [-1.03, 2.51, 7.02], [-3.09, 4.31, 8.18], [5.16, 8.48, 8.48], [-1.04, 6.5, 9.08], [-1.03, 3.17, 10.12], [-3.09, 5.12, 10.65], [5.16, 7.72, 10.99], [-1.03, 5.76, 12.07], [-1.03, 1.62, 12.41], [-3.1, 3.57, 12.95], [5.16, 6.95, 14.01], [-1.03, 4.99, 14.54], [-1.03, 2.39, 14.88], [-3.1, 4.36, 15.98], [5.16, 8.5, 16.33], [-1.03, 6.55, 16.86], [-1.03, 3.17, 17.92], [-3.1, 5.13, 18.45], [5.16, 7.73, 18.8], [-1.03, 5.68, 19.89], [-1.03, 1.65, 20.23], [-3.06, 3.6, 20.72], [5.13, 6.87, 21.63], [-1.04, 4.94, 22.47], [-1.04, 2.32, 22.71], [-3.18, 4.2, 24.32], [5.16, 8.1, 24.14], [-1.05, 7.27, 23.39], [-3.69, 6.61, 44.6], [-0.94, 8.99, 44.6], [-0.94, 4.43, 44.33], [-0.94, 6.46, 44.32], [-3.69, 9.14, 44.32], [-3.69, 9.1, 42.27], [-0.94, 6.51, 42.27], [-3.69, 9.14, 40.22], [-0.94, 6.46, 40.22], [-0.94, 4.43, 40.21], [-0.94, 9.04, 40.04], [-3.69, 6.56, 40.04], [-0.94, 6.56, 37.56], [-3.69, 9.04, 37.56], [1.81, 4.43, 37.38], [-3.69, 6.46, 37.37], [-0.94, 9.14, 37.37], [-0.94, 9.11, 35.32], [-3.69, 6.49, 35.32], [-0.94, 9.14, 33.27], [-3.69, 6.46, 33.27], [1.81, 4.43, 33.26], [-3.69, 9.04, 33.09], [-0.94, 6.56, 33.09], [-3.7, 6.56, 30.63], [-0.96, 9.03, 30.66], [4.52, 4.44, 30.38], [-0.96, 6.44, 30.43], [-3.7, 9.15, 30.33], [-3.63, 9.21, 28.29], [-0.96, 6.44, 28.38], [-3.65, 9.3, 26.23], [-0.96, 6.51, 26.34], [4.69, 4.72, 25.87], [-0.97, 9.07, 26.57], [-3.78, 6.46, 26.21], [1.81, 6.61, 44.6], [4.56, 8.99, 44.6], [4.56, 4.43, 44.33], [4.56, 6.46, 44.32], [1.81, 9.14, 44.32], [1.81, 9.1, 42.27], [4.56, 6.51, 42.27], [1.81, 9.14, 40.22], [4.56, 6.46, 40.22], [4.56, 4.43, 40.21], [4.56, 9.04, 40.04], [1.81, 6.56, 40.04], [4.56, 6.56, 37.56], [1.81, 9.04, 37.56], [-0.94, 11.17, 37.38], [1.81, 6.46, 37.37], [4.56, 9.14, 37.37], [4.56, 9.11, 35.32], [1.81, 6.49, 35.32], [4.56, 9.14, 33.27], [1.81, 6.46, 33.27], [-0.94, 11.17, 33.26], [1.81, 9.04, 33.09], [4.56, 6.56, 33.09], [1.77, 6.56, 30.64], [4.54, 9.04, 30.69], [1.8, 11.18, 30.38], [4.51, 6.47, 30.41], [1.77, 9.15, 30.33], [1.69, 9.21, 28.29], [4.53, 6.59, 28.38], [1.71, 9.28, 26.23], [4.6, 6.84, 26.36], [1.61, 11.45, 25.85], [4.41, 9.59, 26.87], [1.85, 6.46, 26.25], [7.31, 6.61, 44.6], [1.81, 2.24, 44.6], [1.81, 11.17, 44.33], [-6.44, 6.46, 44.32], [-0.94, 2.39, 44.32], [-0.94, 2.35, 42.27], [-6.44, 6.51, 42.27], [-0.94, 2.4, 40.22], [-6.45, 6.46, 40.22], [1.81, 11.17, 40.21], [1.81, 2.29, 40.04], [7.31, 6.56, 40.04], [-6.45, 6.56, 37.56], [-0.94, 2.29, 37.56], [-3.69, 4.43, 37.38], [7.31, 6.46, 37.37], [1.81, 2.4, 37.37], [1.81, 2.37, 35.32], [7.31, 6.49, 35.32], [1.81, 2.4, 33.27], [7.31, 6.46, 33.27], [-3.69, 4.43, 33.26], [-0.94, 2.29, 33.09], [-6.45, 6.56, 33.09], [7.29, 6.55, 30.65], [1.79, 2.3, 30.69], [-0.97, 4.4, 30.41], [-6.45, 6.47, 30.41], [-0.97, 2.37, 30.33], [-0.95, 2.39, 28.28], [-6.47, 6.59, 28.37], [-0.91, 2.34, 26.19], [-6.54, 6.82, 26.36], [-0.94, 4.44, 26.11], [1.93, 2.83, 26.87], [7.28, 6.49, 26.62]], "relaxed_positions_A": [[-3.08, 6.55, 6.6], [-1.03, 11.82, 6.82], [-1.03, 9.26, 7.02], [5.16, 4.31, 8.18], [-3.09, 8.48, 8.48], [7.22, 6.5, 9.08], [-1.03, 9.92, 10.12], [5.16, 5.12, 10.65], [-3.1, 7.72, 10.99], [-1.03, 12.51, 12.07], [-1.03, 8.37, 12.41], [-3.1, 10.32, 12.95], [-3.1, 6.95, 14.01], [-1.03, 11.74, 14.54], [-1.03, 9.14, 14.88], [5.16, 4.36, 15.98], [-3.1, 8.5, 16.33], [7.22, 6.55, 16.86], [-1.03, 9.92, 17.92], [5.16, 5.13, 18.45], [-3.1, 7.73, 18.8], [-1.03, 12.56, 19.79], [-1.03, 8.27, 20.29], [-3.13, 10.24, 20.97], [-3.1, 6.86, 21.6], [-1.02, 11.85, 22.19], [-1.02, 9.46, 22.68], [5.14, 4.68, 23.95], [-3.18, 8.7, 23.75], [7.24, 6.62, 24.14], [-7.21, 6.55, 6.6], [3.1, 5.08, 6.82], [-5.16, 9.26, 7.02], [1.03, 4.31, 8.18], [1.03, 1.73, 8.48], [3.09, 6.5, 9.08], [3.09, 3.17, 10.12], [1.03, 5.12, 10.65], [1.03, 0.97, 10.99], [3.1, 5.76, 12.07], [-5.16, 8.37, 12.41], [1.03, 3.57, 12.95], [-7.22, 6.95, 14.01], [3.1, 4.99, 14.54], [-5.16, 9.14, 14.88], [1.03, 4.36, 15.98], [1.03, 1.75, 16.33], [3.1, 6.55, 16.86], [3.1, 3.17, 17.92], [1.03, 5.13, 18.45], [1.03, 0.98, 18.8], [3.1, 5.73, 19.84], [-5.2, 8.33, 20.2], [0.99, 3.6, 20.77], [-7.19, 6.84, 21.65], [2.96, 4.99, 22.28], [2.88, 2.45, 22.63], [1.18, 4.19, 24.42], [1.02, 1.31, 24.17], [2.87, 6.83, 23.96], [1.05, 6.55, 6.6], [-5.15, 5.08, 6.82], [3.1, 9.26, 7.02], [1.03, 11.06, 8.18], [1.03, 8.48, 8.48], [-5.16, 6.5, 9.08], [3.09, 9.92, 10.12], [1.03, 11.87, 10.65], [1.03, 7.72, 10.99], [-5.16, 5.76, 12.07], [3.1, 8.37, 12.41], [1.03, 10.32, 12.95], [1.03, 6.95, 14.01], [-5.16, 4.99, 14.54], [3.1, 9.14, 14.88], [1.03, 11.1, 15.98], [1.03, 8.5, 16.33], [-5.16, 6.55, 16.86], [3.1, 9.92, 17.92], [1.03, 11.87, 18.45], [1.03, 7.73, 18.8], [-5.16, 5.73, 19.85], [3.13, 8.33, 20.2], [1.07, 10.25, 20.95], [1.04, 6.86, 21.61], [-5.02, 4.98, 22.29], [3.3, 9.19, 22.63], [1.06, 11.4, 23.97], [1.12, 8.66, 23.78], [-4.9, 6.85, 23.95], [5.17, 6.55, 6.6], [-1.03, 5.08, 6.82], [-1.03, 2.51, 7.02], [-3.09, 4.31, 8.18], [5.16, 8.48, 8.48], [-1.04, 6.5, 9.08], [-1.03, 3.17, 10.12], [-3.09, 5.12, 10.65], [5.16, 7.72, 10.99], [-1.03, 5.76, 12.07], [-1.03, 1.62, 12.41], [-3.1, 3.57, 12.95], [5.16, 6.95, 14.01], [-1.03, 4.99, 14.54], [-1.03, 2.39, 14.88], [-3.1, 4.36, 15.98], [5.16, 8.5, 16.33], [-1.03, 6.55, 16.86], [-1.03, 3.17, 17.92], [-3.1, 5.13, 18.45], [5.16, 7.73, 18.8], [-1.03, 5.66, 19.96], [-1.03, 1.66, 20.22], [-3.05, 3.6, 20.77], [5.13, 6.83, 21.65], [-1.03, 4.93, 22.5], [-1.02, 2.31, 22.75], [-3.22, 4.17, 24.4], [5.18, 8.04, 24.15], [-1.05, 7.19, 23.7], [-3.71, 6.62, 44.63], [-0.96, 9.0, 44.62], [-0.97, 4.44, 44.35], [-0.96, 6.48, 44.34], [-3.72, 9.15, 44.34], [-3.72, 9.11, 42.29], [-0.96, 6.52, 42.29], [-3.72, 9.15, 40.24], [-0.97, 6.47, 40.24], [-0.97, 4.44, 40.23], [-0.97, 9.05, 40.06], [-3.72, 6.57, 40.06], [-0.97, 6.57, 37.58], [-3.72, 9.05, 37.58], [1.79, 4.44, 37.41], [-3.72, 6.47, 37.4], [-0.97, 9.15, 37.4], [-0.97, 9.13, 35.35], [-3.72, 6.5, 35.35], [-0.97, 9.15, 33.3], [-3.72, 6.47, 33.3], [1.79, 4.44, 33.29], [-3.72, 9.05, 33.12], [-0.97, 6.57, 33.12], [-3.71, 6.58, 30.62], [-0.97, 9.03, 30.65], [4.53, 4.44, 30.43], [-0.97, 6.43, 30.54], [-3.7, 9.16, 30.37], [-3.62, 9.24, 28.31], [-0.96, 6.41, 28.49], [-3.64, 9.3, 26.27], [-0.96, 6.47, 26.49], [4.69, 4.78, 25.7], [-0.98, 9.02, 26.48], [-3.76, 6.46, 26.24], [1.79, 6.62, 44.63], [4.54, 9.0, 44.62], [4.54, 4.44, 44.35], [4.54, 6.48, 44.34], [1.79, 9.15, 44.34], [1.79, 9.11, 42.29], [4.54, 6.52, 42.29], [1.79, 9.15, 40.24], [4.54, 6.47, 40.24], [4.54, 4.44, 40.23], [4.54, 9.05, 40.06], [1.79, 6.57, 40.06], [4.54, 6.57, 37.58], [1.79, 9.05, 37.58], [-0.97, 11.19, 37.41], [1.79, 6.47, 37.4], [4.54, 9.15, 37.4], [4.54, 9.13, 35.35], [1.79, 6.5, 35.35], [4.54, 9.15, 33.3], [1.79, 6.47, 33.3], [-0.97, 11.19, 33.29], [1.79, 9.05, 33.12], [4.54, 6.57, 33.12], [1.77, 6.58, 30.62], [4.53, 9.05, 30.67], [1.79, 11.19, 30.43], [4.52, 6.46, 30.49], [1.77, 9.16, 30.37], [1.68, 9.23, 28.31], [4.52, 6.6, 28.45], [1.68, 9.28, 26.27], [4.56, 6.87, 26.46], [1.59, 11.52, 25.7], [4.4, 9.58, 26.84], [1.82, 6.46, 26.28], [7.29, 6.62, 44.63], [1.79, 2.26, 44.62], [1.79, 11.18, 44.35], [-6.47, 6.48, 44.34], [-0.96, 2.4, 44.34], [-0.96, 2.37, 42.29], [-6.47, 6.52, 42.29], [-0.97, 2.41, 40.24], [-6.47, 6.47, 40.24], [1.79, 11.19, 40.23], [1.79, 2.31, 40.06], [7.29, 6.57, 40.06], [-6.47, 6.57, 37.58], [-0.97, 2.31, 37.58], [-3.72, 4.44, 37.41], [7.29, 6.47, 37.4], [1.79, 2.41, 37.4], [1.79, 2.38, 35.35], [7.29, 6.5, 35.35], [1.79, 2.41, 33.3], [7.29, 6.47, 33.3], [-3.72, 4.44, 33.29], [-0.97, 2.31, 33.12], [-6.47, 6.57, 33.12], [7.29, 6.55, 30.64], [1.79, 2.3, 30.67], [-0.97, 4.4, 30.5], [-6.45, 6.46, 30.49], [-0.97, 2.37, 30.42], [-0.96, 2.39, 28.35], [-6.46, 6.59, 28.44], [-0.96, 2.31, 26.29], [-6.52, 6.86, 26.46], [-0.95, 4.41, 26.22], [1.93, 2.82, 26.83], [7.27, 6.46, 26.64]], "largest_force_eV_per_A": 0.072}, "run_times": ["structure search with the learned potential PET-MAD and D3 (228 atoms): 242 s on 16 vCPUs (AMD EPYC).", "r²SCAN+rVV10 potentials and edges of a bulk crystal in our DFT code, 2 runs (12 atoms): 6 to 13 s each on 16 vCPUs (AMD EPYC).", "HSE06 band edges of a bulk crystal in our DFT code, 2 runs (12 atoms): 14 to 20 s each on 16 vCPUs (AMD EPYC, Intel Xeon).", "r²SCAN+rVV10 relaxation of a slab in our DFT code, 3 runs (108 to 228 atoms): 47 to 525 s each on 16 vCPUs (AMD EPYC).", "r²SCAN+rVV10 single point of a slab in our DFT code, 3 runs (108 to 228 atoms): 14 to 309 s each on 16 vCPUs (AMD EPYC, Intel Xeon)."]}